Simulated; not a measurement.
{"formula": "Y2Pt4AlSn3", "space_group": "P-4m2", "property": "orbital make-up of the electronic states", "method": {"name": "r²SCAN, with Löwdin's projections of the states", "program": "our DFT code", "known_error": "In our tests on 61 crystals, our DFT code and VASP agreed within 0.05 eV on a centre and 1 point on a share nine times in ten, but another choice of orbitals often changes a share by 10 to 60% of itself, and typically moves a centre by 0.1 eV, or by 0.3 for an early metal's d and 0.7 for a metal's p."}, "notes": ["Our DFT code projects the states on free atoms' orbitals, made orthogonal by Löwdin's method, and our own script averages over energy, so counts and shares are approximate.", "A shell's centre is the mean energy of the middle 80% of its filled states, over all its element's atoms, and its marks are the means around their 10% and 90% points. Its count includes its share of the bonds, so a formally empty shell has one too.", "Energies are from the Fermi level, and states are counted down to −12 eV, or −17 for Y 4d, Al 3p, Sn 5s and Sn 5p. A shell may have gaps between its marks, so its centre is a mean and needn't be a level. Weight in a distant band can pull a mark far out, and the centre too.", "Densities of states are of both spins, and are converged to about 5%, except beside narrow peaks and in dips. Those at the Fermi level are averaged over about 0.1 eV, so beside a steep edge they take in its tail.", "The rest of the states lies in shells that aren't named, such as most elements' outer s, or in no orbital, as between the atoms. Most metals' empty p shells aren't projected on, so their neighbours' counts and shares take in part of that weight.", "The d shell of Y is wide enough to take in part of the neighbours' states, so its weight in the filled states and at the Fermi level can be too high.", "These states are calculated without spin–orbit coupling, which would split Pt 5d and Sn 5p."], "values": {"filled_shells": {"Y 4d": {"electrons_per_atom": 2.0, "centre_eV": -2.4, "lower_mark_eV": -6.9, "upper_mark_eV": -0.3}, "Pt 5d": {"electrons_per_atom": 9.1, "centre_eV": -3.74, "lower_mark_eV": -5.4, "upper_mark_eV": -2.0}, "Al 3p": {"electrons_per_atom": 2.2, "centre_eV": -3.59, "lower_mark_eV": -8.4, "upper_mark_eV": -0.6}, "Sn 5s": {"electrons_per_atom": 1.3, "centre_eV": -8.42, "lower_mark_eV": -10.1, "upper_mark_eV": -2.9}, "Sn 5p": {"electrons_per_atom": 2.8, "centre_eV": -3.77, "lower_mark_eV": -6.4, "upper_mark_eV": -0.7}}, "states_at_the_fermi_level_per_eV_per_atom": 0.5, "mean_states_per_eV_per_atom_in_ranges_from_the_fermi_level": {"−1.5 to 0 eV": 0.51, "−0.3 to 0 eV": 0.5, "0 to 0.3 eV": 0.48, "0 to 1.5 eV": 0.37}, "shares_at_the_fermi_level_percent": {"Y 4d": 32, "Pt 5d": 27, "Sn 5p": 23, "Al 3p": 7, "Sn 5s": 2, "the rest": 9}, "states_at_the_fermi_level_per_eV_per_atom_of_its_element": {"Y 4d": 0.79, "Pt 5d": 0.34, "Al 3p": 0.35, "Sn 5s": 0.032, "Sn 5p": 0.37}}, "structure": {"cell": {"a": 4.371, "c": 10.916}, "sites": [["Y", "2g", 0, 0.5, 0.2519], ["Pt", "1a", 0, 0, 0], ["Pt", "1b", 0.5, 0.5, 0], ["Pt", "2g", 0, 0.5, 0.6292], ["Al", "1c", 0.5, 0.5, 0.5], ["Sn", "1d", 0, 0, 0.5], ["Sn", "2g", 0, 0.5, 0.8639]], "relaxed_in": "r²SCAN", "starting_structure": "a guess, made by putting other elements into a known structure and scaling its cell"}, "ground_state": {"method": "r²SCAN", "program": "our DFT code", "energy_above_hull_meV_per_atom": 139, "magnetic_order": "none"}, "notes_on_the_results": {"notes": ["Within 1.5 eV of the Fermi level the density of states, per eV and atom and averaged over about 0.1 eV, is highest (0.63) at −0.75 eV. Within 1.5 eV of the Fermi level it is lowest (0.28) at +0.80 eV."]}, "run_times": {"this_property": ["Our DFT code, r²SCAN single point with density of states (10 atoms, 256 k-points, 1,350-point k-mesh for the density of states): 40 s on 16 vCPUs (AMD EPYC)."]}}